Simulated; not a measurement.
{"material": "I4/mmm TiH₂(101) on I4/mmm Sr₃Ti₂O₇(001)", "family": "metals on semiconductors and insulators", "design": {"substrate": "Sr3Ti2O7", "film": "TiH2", "fit": 1}, "method": "One abrupt interface between two stoichiometric slabs in vacuum, at 0 K, with the film strained to the substrate. Indices are on the axes of each space group's standard setting. Each crystal was relaxed beforehand in r²SCAN+rVV10 in VASP. The learned potential PET-MAD ranked its faces and endings, and with D3 chose the arrangement, and but for magnetic metals and some other magnets set the film's thinning and inner displacements and each slab's far face, which DFT holds as they are. r²SCAN+rVV10 in our DFT code (PAW, 480 eV, dipole correction) relaxed up to 6 Å on each side of the interface, and the same atoms of each slab alone, for up to three pairs of endings. The values are those of the pair with the highest work of separation less the cost of its two cuts, which is the potential's less what the bare slabs gain in DFT. Band edges are those of the unstrained bulk crystals in HSE06, plus any spin–orbit shift from r²SCAN in VASP, lined up by the atoms' potentials in each slab's middle, and followed to the interface along any field there.", "check_against_measurements": {"summary": "The barriers were compared with published measurements on 249 pairs, whatever face was measured and with a pair's two barriers related by its measured gap, and were 0.45 eV off for electrons and 0.53 for holes (root mean square), with the largest misses on wide gaps. Their differences between two substrates under one metal beat predicting none, though for electrons only narrowly without the gaps of over 5 eV, but those between two metals on one substrate didn't: they were 0.44 eV off against 0.38, though 70% of those measured at 0.2 eV or more had the right sign. The works were compared with those of 62 pairs, mostly from liquid drops on ceramics or glass and then raised by 28% (the median by which the solid metals' calculated surface energies exceed their liquids' measured surface tensions), and were 0.76 J/m² too high on average, most of all on nitrides, SiC and diamond, and their differences were worse than predicting none (1.04 against 0.54 J/m²). The dipole is unchecked. Where two metals' barriers were calculated to differ by 0.65 eV or more, the measured difference was typically a third of that, so a ranking of metals is the calculation's, and may not hold in real contacts. The 25 electron barriers that were calculated at 0.6 eV or less, with 1.5 eV or more for holes, were 0.5 eV too low on average. About a fifth of the library was added after this comparison: most of its magnets, ordered alloys and semimetals, every crystal of over 24 atoms, and those with Pr, Nd or a noble gas. Eleven electron barriers with those metals, seven of them Cr's, were then 0.77 eV off, or 0.43 without Cr on BN, which was 2.2 eV too low. Three more were stopped unfinished.", "properties": {"electron barrier": {"bar": "missed, with an error in a change of substrate of 0.63 eV, against a bar of 0.40 and 1.31 for predicting no change", "least_change_taken_as_resolved": "0.65 eV"}, "hole barrier": {"bar": "missed, with an error in a change of substrate of 0.80 eV, against a bar of 0.40 and 1.71 for predicting no change", "least_change_taken_as_resolved": "0.8 eV"}}, "failed": {"a barrier's change between two metals on one substrate": "an error of 0.44 eV, against a bar of 0.40 and 0.38 for predicting no change", "work of separation": "an error in a change of 1.04 J/m², against a bar of 0.45 and 0.54 for predicting no change"}}, "known_limit": "Against measurements of liquid metals on crystals with a gap, this method's works of separation did worse than predicting no change. They are those of ideal, clean faces, and can be many times the measured ones, above all on diamond, SiC and nitrides. Our DFT code often warns that a k-mesh, which is shifted off Γ, lacks the crystal's symmetry. For 107 bulk crystals with that warning, the HSE06 gaps were within 0.1 eV of VASP's. Its effect on the slabs is untested.", "warnings": ["Nothing tests how far the two crystals would react in time, or whether this interface could be grown. Other faces, endings or oxygen contents can give very different values."], "caution": "Some of these results are doubtful; see the notes after them.", "substrate": {"formula": "Sr3Ti2O7", "space_group": "I4/mmm", "lattice_lengths_A": [3.896, 3.896, 20.329], "face": "(001)", "cells_in_the_ending": 1, "outer_planes_before_relaxing": "SrO, TiO₂ at 2.0 Å", "on_the_relaxed_bare_face": "each element's outermost atom lies at a depth of 0.0 Å for O, 0.2 Å for Sr and 1.9 Å for Ti", "hse06_gap_eV": 3.45, "r2scan_rvv10_gap_without_spin_orbit_coupling_eV": 2.35, "spin_orbit_coupling_included": true, "bare_ionisation_energy_eV": 4.76, "bare_electron_affinity_eV": 1.3}, "film": {"formula": "TiH2", "space_group": "I4/mmm", "lattice_lengths_A": [3.194, 3.194, 4.168], "face": "(101)", "cells_in_the_ending": 1, "outer_planes_before_relaxing": "H, Ti at 0.6 Å, H at 1.3 Å, H at 2.5 Å", "on_the_relaxed_bare_face": "each element's outermost atom lies at a depth of 0.0 Å for H and 0.8 Å for Ti", "note": "The lattice lengths are the unstrained crystal's, and the bare levels the strained film's.", "bare_work_function_eV": 3.89}, "fit": "5 cells of TiH₂(101) on 3 of Sr₃Ti₂O₇(001), with [10-1] along [1-10], in 45.5 Å² and 132 atoms; the film is strained by +4.9% and +3.5% in the plane and −4.9% along its normal", "values": {"electron_barrier_eV": 0.05, "hole_barrier_eV": 3.4, "work_of_separation_J_per_m2": 0.96, "shortest_distance_across_A": 1.9, "interface_dipole_eV": 2.53}, "standard_errors": {"electron_barrier_eV": 0.2, "hole_barrier_eV": 0.2, "interface_dipole_eV": 0.2}, "definitions": {"electron_barrier_eV": "The substrate's conduction edge less the Fermi level.", "hole_barrier_eV": "The Fermi level less the substrate's valence edge.", "work_of_separation_J_per_m2": "The energy to part the interface into two relaxed slabs, with the film still strained.", "shortest_distance_across_A": "The shortest distance between an atom of the substrate and one of the film.", "interface_dipole_eV": "How far joining raises the film's levels against the substrate's, from where a common vacuum level puts them.", "standard_errors": "Rough allowances for tied endings, a field in a slab, charge in r²SCAN's bands or a semimetal's gap on the k-mesh. They aren't statistical, and leave out the method's own error."}, "search": ["the learned potential PET-MAD, with D3's dispersion, relaxed 32 placings, and has a work of separation of 1.09 J/m² for this one", "Sr₃Ti₂O₇ ends, before relaxing and in one cell of its face, in SrO, TiO₂ at 2.0 Å", "TiH₂ ends, before relaxing and in one cell of its face, in H, Ti at 0.6 Å, H at 1.3 Å, H at 2.5 Å"], "other_endings": [], "bonding": "shortest distance across 1.90 Å (Ti–O, the film's atom first); contacts within 1.17 times their covalent radii and 0.7 Å of both atoms' shortest: Ti–O 4.4 per nm² at 1.90–1.94 Å, H–Sr 6.6 per nm² at 2.40–2.54 Å, Ti–Sr 2.2 per nm² at 3.16 Å", "structure": {"cell_A": [[3.896, 3.896, 0.0], [-7.792, 3.896, 0.0], [0.0, 0.0, 43.2]], "symbols": "O Sr Ti O O Sr O O O Ti Sr O O Sr Ti O O Sr O O O Ti Sr O O Sr Ti O O Sr O O O Ti Sr O O Sr Ti O O Sr O O O Ti Sr O O Sr Ti O O Sr O O O Ti Sr O O Sr Ti O O Sr O O O Ti Sr O H Ti H H Ti H H Ti H H Ti H H Ti H H Ti H H Ti H H Ti H H Ti H H Ti H H Ti H H Ti H H Ti H H Ti H H Ti H H Ti H H Ti H H Ti H H Ti H H Ti H", "substrate_atoms": 72, "positions_from_the_learned_potential_A": [[-3.9, 3.89, 7.41], [-1.94, 5.85, 7.61], [-3.89, 3.9, 9.32], [-0.0, 5.84, 9.36], [-5.85, 3.89, 9.36], [-1.94, 5.85, 11.34], [-3.9, 3.89, 11.32], [-3.9, 5.84, 13.26], [-1.95, 3.9, 13.26], [-3.9, 3.9, 13.29], [-1.95, 5.84, 15.06], [-3.9, 3.9, 15.25], [-1.95, 5.84, 17.54], [-3.9, 3.9, 17.72], [-1.95, 5.84, 19.49], [-5.84, 3.9, 19.52], [-0.0, 5.84, 19.52], [-3.89, 3.9, 21.44], [-1.89, 5.78, 21.54], [-1.94, 3.9, 23.64], [-3.9, 5.83, 23.38], [-1.95, 5.84, 23.44], [-3.99, 3.99, 25.17], [-2.23, 6.14, 25.59], [3.89, 3.89, 7.41], [-5.84, 5.85, 7.61], [-7.79, 3.9, 9.32], [-3.9, 5.84, 9.36], [1.95, 3.89, 9.36], [-5.84, 5.85, 11.34], [3.89, 3.89, 11.32], [0.0, 1.95, 13.26], [-5.84, 3.9, 13.26], [0.0, 0.0, 13.29], [1.95, 1.95, 15.06], [0.0, 0.0, 15.25], [1.95, 1.95, 17.54], [0.0, 0.0, 17.72], [1.95, 1.95, 19.49], [1.95, 3.9, 19.52], [-3.9, 5.84, 19.52], [-0.01, 0.01, 21.41], [-5.84, 5.85, 21.46], [-5.82, 3.9, 23.36], [0.0, 1.97, 23.35], [1.94, 1.95, 23.35], [0.01, 0.01, 24.96], [-5.88, 5.81, 25.48], [-0.0, 3.89, 7.41], [-1.94, 1.95, 7.61], [0.01, 3.9, 9.32], [-0.0, 1.95, 9.36], [-1.95, 3.89, 9.36], [-1.94, 1.95, 11.34], [-0.0, 3.89, 11.32], [-3.9, 1.95, 13.26], [1.95, 3.9, 13.26], [-0.0, 3.9, 13.29], [-1.95, 1.95, 15.06], [0.0, 3.9, 15.25], [-1.95, 1.95, 17.54], [-0.0, 3.9, 17.72], [-1.95, 1.95, 19.49], [-1.95, 3.9, 19.52], [-0.0, 1.95, 19.52], [0.0, 3.9, 21.44], [-2.01, 2.0, 21.54], [1.93, 3.89, 23.38], [-3.9, 1.95, 23.64], [-1.95, 1.95, 23.46], [0.09, 3.8, 25.16], [-1.65, 1.67, 25.57], [-7.33, 4.35, 35.79], [-6.03, 5.65, 35.05], [-4.71, 6.98, 34.57], [1.85, 1.85, 33.23], [3.17, 3.18, 32.68], [0.6, 0.6, 32.15], [3.25, 3.26, 30.77], [0.64, 0.65, 30.13], [1.96, 1.97, 29.53], [0.64, 0.67, 28.12], [-1.35, 1.3, 27.53], [3.29, 3.3, 27.16], [-4.22, 5.13, 35.79], [-2.92, 6.43, 35.05], [-5.49, 3.86, 34.57], [-2.83, 6.53, 33.23], [-5.4, 3.96, 32.68], [-4.08, 5.28, 32.15], [-5.4, 4.04, 30.79], [-4.07, 5.36, 30.25], [-2.76, 6.63, 29.57], [-4.02, 5.34, 28.29], [1.97, 1.97, 27.49], [-5.15, 3.94, 27.28], [-1.1, 5.91, 35.79], [-3.7, 3.31, 35.05], [-2.37, 4.64, 34.57], [-3.61, 3.41, 33.23], [-2.28, 4.74, 32.68], [-0.96, 6.06, 32.15], [-2.29, 4.77, 30.82], [-1.01, 6.1, 30.34], [-3.54, 3.5, 29.97], [-0.98, 6.04, 28.47], [-2.59, 6.43, 27.51], [-2.16, 4.51, 27.32], [-1.88, 2.79, 35.79], [-0.58, 4.09, 35.05], [0.75, 5.42, 34.57], [-0.49, 4.19, 33.23], [-3.06, 1.63, 32.68], [-1.74, 2.94, 32.15], [-3.03, 1.62, 30.83], [-1.71, 2.91, 30.34], [-0.41, 4.27, 29.97], [-1.75, 2.91, 28.47], [-3.54, 3.48, 28.2], [-3.28, 1.73, 27.32], [1.24, 3.57, 35.79], [-1.36, 0.98, 35.05], [-0.03, 2.3, 34.57], [-1.27, 1.08, 33.23], [0.06, 2.41, 32.68], [1.37, 3.72, 32.15], [0.13, 2.41, 30.8], [1.45, 3.74, 30.25], [-1.17, 1.15, 29.57], [1.45, 3.77, 28.3], [-0.4, 4.25, 28.2], [0.05, 2.65, 27.27]], "relaxed_positions_A": [[-3.9, 3.89, 7.41], [-1.94, 5.85, 7.61], [-3.89, 3.9, 9.32], [-0.0, 5.84, 9.36], [-5.85, 3.89, 9.36], [-1.94, 5.85, 11.34], [-3.9, 3.89, 11.32], [-3.9, 5.84, 13.26], [-1.95, 3.9, 13.26], [-3.9, 3.9, 13.29], [-1.95, 5.84, 15.06], [-3.9, 3.9, 15.25], [-1.95, 5.84, 17.54], [-3.9, 3.9, 17.72], [-1.95, 5.84, 19.49], [-5.84, 3.9, 19.52], [0.0, 5.84, 19.52], [-3.88, 3.88, 21.44], [-1.94, 5.84, 21.52], [-1.98, 3.96, 23.54], [-3.92, 5.88, 23.44], [-1.98, 5.88, 23.38], [-3.95, 3.98, 25.18], [-2.25, 6.09, 25.68], [3.89, 3.89, 7.41], [-5.84, 5.85, 7.61], [-7.79, 3.9, 9.32], [-3.9, 5.84, 9.36], [1.95, 3.89, 9.36], [-5.84, 5.85, 11.34], [3.89, 3.89, 11.32], [0.0, 1.95, 13.26], [-5.84, 3.9, 13.26], [0.0, 0.0, 13.29], [1.95, 1.95, 15.06], [0.0, 0.0, 15.25], [1.95, 1.95, 17.54], [0.0, 0.0, 17.72], [1.95, 1.95, 19.49], [1.95, 3.9, 19.52], [-3.9, 5.84, 19.52], [-0.05, 0.05, 21.44], [-5.82, 5.84, 21.48], [-5.85, 3.92, 23.43], [0.01, 1.99, 23.36], [1.92, 1.98, 23.34], [-0.04, 0.08, 25.08], [-5.87, 5.8, 25.6], [-0.0, 3.89, 7.41], [-1.94, 1.95, 7.61], [0.01, 3.9, 9.32], [-0.0, 1.95, 9.36], [-1.95, 3.89, 9.36], [-1.94, 1.95, 11.34], [-0.0, 3.89, 11.32], [-3.9, 1.95, 13.26], [1.95, 3.9, 13.26], [0.0, 3.9, 13.29], [-1.95, 1.95, 15.06], [0.0, 3.9, 15.25], [-1.95, 1.95, 17.54], [0.0, 3.9, 17.72], [-1.95, 1.95, 19.49], [-1.95, 3.9, 19.52], [0.0, 1.95, 19.52], [-0.01, 3.91, 21.46], [-2.0, 1.98, 21.49], [1.91, 3.89, 23.41], [-3.95, 1.98, 23.58], [-1.98, 1.99, 23.52], [0.02, 3.86, 25.23], [-1.79, 1.88, 25.34], [-7.32, 4.14, 36.03], [-6.02, 5.44, 35.29], [-4.69, 6.77, 34.8], [1.87, 1.65, 33.47], [3.19, 2.98, 32.91], [0.61, 0.4, 32.39], [3.3, 3.08, 31.01], [0.74, 0.49, 30.43], [2.03, 1.79, 29.78], [0.74, 0.54, 28.43], [-1.1, 1.03, 28.09], [3.38, 3.22, 27.3], [-4.2, 4.92, 36.03], [-2.9, 6.22, 35.29], [-5.47, 3.65, 34.8], [-2.81, 6.32, 33.47], [-5.38, 3.75, 32.91], [-4.06, 5.07, 32.39], [-5.31, 3.86, 31.02], [-3.99, 5.2, 30.47], [-2.69, 6.49, 29.79], [-3.93, 5.2, 28.48], [2.0, 1.86, 27.54], [-5.08, 3.85, 27.34], [-1.08, 5.7, 36.03], [-3.68, 3.1, 35.29], [-2.35, 4.43, 34.8], [-3.59, 3.2, 33.47], [-2.27, 4.53, 32.91], [-0.95, 5.85, 32.39], [-2.23, 4.6, 31.06], [-0.93, 5.93, 30.54], [-3.49, 3.36, 30.08], [-0.89, 5.93, 28.64], [-2.5, 6.29, 27.56], [-2.01, 4.34, 27.36], [-1.86, 2.58, 36.03], [-0.56, 3.88, 35.29], [0.76, 5.21, 34.8], [-0.47, 3.98, 33.47], [-3.04, 1.42, 32.91], [-1.73, 2.73, 32.39], [-3.0, 1.46, 31.07], [-1.67, 2.77, 30.58], [-0.35, 4.1, 30.13], [-1.63, 2.82, 28.69], [-3.45, 3.36, 28.3], [-3.04, 1.54, 27.47], [1.25, 3.36, 36.03], [-1.34, 0.77, 35.29], [-0.02, 2.09, 34.8], [-1.25, 0.87, 33.47], [0.07, 2.2, 32.91], [1.39, 3.51, 32.39], [0.16, 2.24, 31.04], [1.49, 3.55, 30.52], [-1.09, 0.98, 29.93], [1.54, 3.57, 28.59], [-0.26, 4.15, 28.36], [0.08, 2.49, 27.37]], "largest_force_eV_per_A": 0.032}, "notes_on_the_results": {"warnings": ["The Fermi level has reached r²SCAN's own conduction band, whose carriers hold it back, so the barriers are less sure. The edges are read just behind the relaxed atoms."]}, "run_times": ["structure search with the learned potential PET-MAD and D3 (132 atoms): 165 s on 16 vCPUs (Intel Xeon).", "r²SCAN+rVV10 potentials and edges of a bulk crystal in our DFT code (12 atoms): 9 s on 16 vCPUs (AMD EPYC).", "HSE06 band edges of a bulk crystal in our DFT code (12 atoms): 14 s on 16 vCPUs (AMD EPYC).", "r²SCAN+rVV10 relaxation of a slab in our DFT code, 3 runs (60 to 132 atoms): 48 to 428 s each on 16 vCPUs (AMD EPYC, Intel Xeon).", "r²SCAN+rVV10 single point of a slab in our DFT code, 3 runs (60 to 132 atoms): 34 to 185 s each on 16 vCPUs (AMD EPYC)."]}